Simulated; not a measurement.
{"property": "nucleation of a metal on a surface: a small cluster, flat against heaped", "metal": "Al", "atoms": 6, "substrate": "bare Ge(100), with buckled dimers (p(2×2))", "series": ["Al clusters on bare Ge(100), with buckled dimers (p(2×2)), by the number of atoms", "Clusters of 6 atoms on bare Ge(100), with buckled dimers (p(2×2)), by the metal", "Clusters of 6 Al atoms, by the substrate"], "slab": "The slab was cut from the bulk crystal, with 7 atomic layers and an H-capped back. The lowest 2 layers and their H are held. Its cell has 72 atoms. The p(2×2) buckling stands in for the real face's closely related c(4×2).", "method": "Plane-wave PAW DFT, with a dipole correction, a 2×2 k-mesh shifted off Γ and 0.03 eV of Gaussian smearing, from which the energies are extrapolated to none. r²SCAN+rVV10 (cutoff 510 eV) chose the structures. PBEsol (510 eV) and rev-vdW-DF2 (510 eV) relaxed those again wherever they give a value, with no wider search. All are on r²SCAN+rVV10's lattice. HSE06+D3(BJ) (510 eV) gives single points on r²SCAN+rVV10's structures. In the DFT code each final energy had a search for lower electronic states with collinear spins, which doesn't try every magnetic order. There is no spin–orbit, zero-point or thermal term, and no vibrations were calculated. The free atom is in each method's lowest state, which needn't be the real atom's.", "search": "The learned potentials PET-MAD-S v1.6.0 and PET-OMat-S v1.0.0 (with D3) and a third one relaxed 510 random, grown and altered starts, and any that split or came within 4.3 Å of its periodic image was dropped. r²SCAN+rVV10 at 450 eV on a 1×1 k-mesh shifted off Γ began to relax 24 of their low structures, and went on with 7, of which 4 had the full settings. A potential also chose some of the relaxations' steps, but every structure here ends on DFT's own forces (at most 0.06 eV/Å, or 0.08 in the other relaxed methods).", "definitions": "A cluster is heaped if an atom sits on top of others, or stands over 1.2 Å above one and clearly further from the slab, so an upright one counts. Any other is called flat, and can be tilted, puckered or even three-dimensional. Either may be a saddle. One under which a bond of the slab has parted counts apart, as reacted. Reactions, alloying and defects weren't searched for. But for their difference, the energies are of the lower of flat and heaped, and a positive binding is a gain.", "known_errors": "This method missed our own marks against measurements. In r²SCAN+rVV10, dimers' binding on metals had a median error of 47% (0.09 eV; always guessing the measured median gives 34%), too strong in 6 of 14, with the right sign in 10 of 11 changes over 0.1 eV. Lone atoms' binding, nearly all on metals, had a median error of 26% (0.53 eV; always guessing the measured median gives 15%), too strong in 21 of 26, with the right sign in 48 of 62 changes over 0.1 eV. Whether the flat cluster of six is the lower gave the observed wetting in 50 of 59 pairs, and wrongly said 'wets' in 9 and 'does not wet' in 0, while guessing that metals alone are wetted gets 50. No nitride, silica or passivated face was among these. A search of twice the effort from another seed, on 25 random pairs of this sort, ended over 0.1 eV lower for 8 of 129 structures and as much higher for 1 (by at most 1.2 eV, or 11% of that one's binding against free atoms). It found 6 forms that the first hadn't, and missed 3. With a denser mesh (and a metal one layer thicker) or a wider sheet, the binding per atom of 12 clusters of four against free atoms moved by at most 0.09 eV (2%). Heaped less flat moved by at most 0.11 eV (10% of its mean size), but for one case whose new search missed the lowest heap, by 2.0 eV.", "doubts": ["Some of these results are doubtful; see the notes after them."], "note": "Its flat form's atoms differ in height by 1.8 Å, so that form isn't a level layer. Its heaped form reaches 1.3 Å deeper than the flat one, into the surface or a hollow of it, and so isn't a mound on top.", "energies_eV": {"heaped less flat, for the whole cluster (positive if flat is lower)": {"r²SCAN+rVV10": 0.68, "PBEsol": 0.15, "rev-vdW-DF2": 0.34, "HSE06+D3(BJ)": 0.43}, "binding per atom, against lone adatoms": {"r²SCAN+rVV10": 0.47, "PBEsol": 0.46, "rev-vdW-DF2": 0.5, "HSE06+D3(BJ)": 0.58}, "binding of the last atom, against a lone adatom": {"r²SCAN+rVV10": 0.04, "PBEsol": -0.08, "rev-vdW-DF2": 0.12}, "energy per atom over the bulk metal": {"r²SCAN+rVV10": 0.27, "PBEsol": 0.35, "rev-vdW-DF2": 0.22}, "binding per atom, against free atoms": {"r²SCAN+rVV10": 3.47, "PBEsol": 3.46, "rev-vdW-DF2": 3.13, "HSE06+D3(BJ)": 3.43}, "binding against two clusters, of 4 and 2 atoms": {"r²SCAN+rVV10": -0.36, "PBEsol": -0.49, "rev-vdW-DF2": -0.21, "HSE06+D3(BJ)": 0.05}, "binding against two clusters, of 3 and 3 atoms": {"r²SCAN+rVV10": -0.69, "PBEsol": -0.53, "rev-vdW-DF2": -0.24}}, "agreement_on_the_sign": {"heaped less flat, for the whole cluster (positive if flat is lower)": "all 4 methods agree", "binding per atom, against lone adatoms": "all 4 methods agree"}, "reacted_over_the_lowest_intact_in_r²SCAN+rVV10_eV": 0.07, "structures_in_r²SCAN+rVV10": {"surface_cell_ang": [[11.31, 0.0], [0.0, 11.31]], "flat": {"shape": "three-dimensional", "raised_atoms": 0, "distances_between_neighbours_ang": [2.51, 2.61, 2.61, 2.65, 2.65], "each_atom's_nearest_in_the_slab_ang": ["Ge 2.53, Ge 2.81, Ge 2.81", "Ge 2.53, Ge 2.81, Ge 2.81", "Ge 2.42, Ge 2.74", "Ge 2.51, Ge 2.58, Ge 2.67", "Ge 2.90", "Ge 2.51, Ge 2.58, Ge 2.67"], "heights_over_the_clean_slab's_highest_atom_but_H_ang": [0.95, 0.95, 1.78, 0.59, 2.39, 0.59], "largest_move_of_a_slab_atom_but_H_ang": 1.03, "bader_charge_e": 4.4, "atoms'_Hirshfeld_moments_muB": [0.0, 0.0, 0.0, 0.0, 0.0, 0.0], "moment_of_the_cell_muB": 0.0, "highest_filled_and_lowest_empty_level_on_the_mesh_from_the_vacuum_eV": [-4.7, -3.9], "binding_within_the_cluster_lifted_off_and_frozen_eV": 9.18, "binding_of_that_frozen_cluster_to_the_slab_eV": 11.64, "distance_to_its_periodic_image_ang": 6.5, "atoms_from_its_middle_ang": ["Al -1.28 -1.74 -0.26", "Al 1.74 1.28 -0.26", "Al 2.26 -2.26 0.57", "Al -3.12 0.14 -0.62", "Al 0.54 -0.54 1.18", "Al -0.14 3.12 -0.62"], "nearest_slab_atoms_ang": ["Ge 3.01 -3.01 -1.60", "Ge 0.07 5.49 -1.41", "Ge -5.49 -0.07 -1.41", "Ge -1.70 -3.95 -1.42", "Ge 3.95 1.70 -1.42", "Ge -0.86 3.65 -3.04", "Ge -3.65 0.86 -3.04", "Ge -2.67 2.67 -1.38", "Ge 1.10 -1.10 -1.61", "Ge -0.75 -2.20 -2.98", "Ge 2.20 0.75 -2.98"]}, "heaped": {"shape": "three-dimensional", "raised_atoms": 1, "distances_between_neighbours_ang": [2.58, 2.58, 2.71, 2.71, 2.88, 2.88, 2.98, 2.98, 3.25], "each_atom's_nearest_in_the_slab_ang": ["Ge 2.53, Ge 2.60, Ge 2.68", "Ge 2.67, Ge 2.97, Ge 2.97", "Ge 2.76", "Ge 2.51, Ge 2.80", "Ge 2.53, Ge 2.60, Ge 2.68", "Ge 2.51, Ge 2.80"], "heights_over_the_clean_slab's_highest_atom_but_H_ang": [0.62, -0.68, 2.22, 0.94, 0.62, 0.94], "largest_move_of_a_slab_atom_but_H_ang": 1.04, "atoms'_Hirshfeld_moments_muB": [0.0, 0.0, 0.0, 0.0, 0.0, 0.0], "moment_of_the_cell_muB": 0.0, "highest_filled_and_lowest_empty_level_on_the_mesh_from_the_vacuum_eV": [-4.64, -4.07], "binding_within_the_cluster_lifted_off_and_frozen_eV": 10.64, "binding_of_that_frozen_cluster_to_the_slab_eV": 9.51, "distance_to_its_periodic_image_ang": 6.5, "atoms_from_its_middle_ang": ["Al 2.63 0.29 -0.16", "Al 0.08 -0.08 -1.46", "Al -0.95 0.95 1.44", "Al 0.84 2.30 0.17", "Al -0.29 -2.63 -0.16", "Al -2.30 -0.84 0.17"], "nearest_slab_atoms_ang": ["Ge -4.48 -1.20 -1.03", "Ge 1.20 4.48 -1.03", "Ge 4.98 0.60 -1.04", "Ge -0.60 -4.98 -1.04", "Ge 0.37 -3.15 -2.61", "Ge 3.15 -0.37 -2.61", "Ge -1.79 1.79 -1.05", "Ge 2.24 -2.24 -0.94", "Ge -2.68 -0.21 -2.54", "Ge 0.21 2.68 -2.54", "Ge 1.64 1.14 -3.88", "Ge -1.14 -1.64 -3.88"]}, "reacted": {"shape": "three-dimensional", "distances_between_neighbours_ang": [2.71, 2.72, 2.72, 2.75, 2.76, 2.76, 2.9, 2.93, 3.03], "each_atom's_nearest_in_the_slab_ang": ["Ge 2.51, Ge 2.52, Ge 2.54, Ge 2.73", "Ge 2.60, Ge 2.64, Ge 2.70", "Ge 2.58, Ge 2.59, Ge 2.69", "Ge 2.73, Ge 2.91", "Ge 2.55, Ge 2.58, Ge 2.71", "Ge 2.53, Ge 2.86"], "heights_over_the_clean_slab's_highest_atom_but_H_ang": [-0.95, 0.74, 0.64, -0.13, 0.9, 0.23], "slab_bonds_parted": {"Ge–Ge": 2}, "largest_move_of_a_slab_atom_but_H_ang": 2.59, "bader_charge_e": 5.41, "atoms'_Hirshfeld_moments_muB": [0.0, 0.0, 0.0, 0.0, 0.0, 0.1], "moment_of_the_cell_muB": 0.0, "highest_filled_and_lowest_empty_level_on_the_mesh_from_the_vacuum_eV": [-4.51, -4.4], "distance_to_its_periodic_image_ang": 6.4, "atoms_from_its_middle_ang": ["Al -1.13 1.63 -1.19", "Al 0.96 2.02 0.50", "Al 3.01 0.20 0.40", "Al 0.54 -0.75 -0.37", "Al -1.93 -0.26 0.66", "Al -1.45 -2.84 -0.01"], "nearest_slab_atoms_ang": ["Ge 0.99 2.63 -2.07", "Ge -2.13 -0.52 -2.04", "Ge -0.18 -5.01 -0.29", "Ge -2.85 3.36 -0.45", "Ge -3.91 -1.44 -0.45", "Ge 5.44 0.46 -0.42", "Ge -1.56 2.17 1.46", "Ge 2.84 -2.22 -0.51", "Ge 1.76 4.33 -0.36", "Ge 3.79 -0.44 -2.09", "Ge 0.86 -3.25 -1.82", "Ge -0.60 3.93 -3.43", "Ge -3.50 1.07 -3.38", "Ge -0.52 -1.84 -3.36"]}}, "states_in_HSE06+D3(BJ)": {"flat": {"moment_of_the_cell_muB": 0.0, "highest_filled_and_lowest_empty_level_on_the_mesh_from_the_vacuum_eV": [-4.79, -3.69]}, "heaped": {"moment_of_the_cell_muB": 0.0, "highest_filled_and_lowest_empty_level_on_the_mesh_from_the_vacuum_eV": [-4.68, -3.87]}, "clean slab": {"band_edges_from_the_vacuum_on_a_2x2_mesh_through_Gamma_eV": [-5.05, -4.41]}, "D3's_part_of_heaped_less_flat_which_can_jump_with_coordination_eV": -0.22}, "lone_adatom": {"binding_against_the_free_atom_eV": {"r²SCAN+rVV10": 3.0, "PBEsol": 3.0, "rev-vdW-DF2": 2.63, "HSE06+D3(BJ)": 2.85}, "in_r²SCAN+rVV10": {"each_atom's_nearest_in_the_slab_ang": ["Ge 2.50, Ge 2.51, Ge 2.84"], "heights_over_the_clean_slab's_highest_atom_but_H_ang": [0.94], "largest_move_of_a_slab_atom_but_H_ang": 0.52, "bader_charge_e": 1.02, "atoms'_Hirshfeld_moments_muB": [0.0], "moment_of_the_cell_muB": 1.0, "highest_filled_and_lowest_empty_level_on_the_mesh_from_the_vacuum_eV": [-4.72, -4.24]}}, "free_atom's_unpaired_electrons": {"r²SCAN+rVV10": 1.0, "PBEsol": 1.0, "rev-vdW-DF2": 1.0, "HSE06+D3(BJ)": 1.0}, "bulk_metal_cohesive_energy_eV": {"r²SCAN+rVV10": 3.74, "PBEsol": 3.81, "rev-vdW-DF2": 3.35}, "clean_slab_in_r²SCAN+rVV10": {"band_edges_from_the_vacuum_on_a_2x2_mesh_through_Gamma_eV": [-4.95, -4.65]}, "other_runs": "Those of the lone adatom, the clean slab and the other references are in this pair's record of two atoms, and each smaller cluster's in its own.", "notes_on_the_results": {"doubts": ["Under the flat cluster, a slab atom over 4.5 Å away moved by 1.0 Å, so its energy may include a change of the surface itself.", "An atom of the heaped cluster lies 0.7 Å below the slab's highest atom but H, and so in the surface or a hollow of it.", "The lone adatom is only metastable. A separate search found one that stretches or opens a bond of the surface, and is more strongly bound by 0.20 eV in PBEsol (6% of its binding) and 0.20 eV in rev-vdW-DF2 (7% of its binding).", "With 6 Al a learned potential gave a lower structure that came too near its periodic image, such as an endless chain, so a larger cell may hold a lower and longer shape.", "With 5 Al a reacted structure lies lower in r²SCAN+rVV10, so the intact ones that the energies use are only metastable."]}, "run_times": ["relaxations with a learned potential, and not DFT, 5 runs (78 atoms): 1 to 31 s each on one shared H100.", "search for a cluster's structures on the learned potential PET-MAD-S v1.6.0 (78 atoms): 406 s on 8 vCPUs (Intel Xeon).", "search for a cluster's structures on the learned potential PET-OMat-S v1.0.0 (78 atoms): 308 s on 8 vCPUs (Intel Xeon).", "r²SCAN+rVV10 points of a first look at a cluster, in the DFT code, 6 runs (78 atoms): 94 to 143 s each on 8 vCPUs (AMD EPYC, AMD EPYC 9755, Intel Xeon).", "r²SCAN+rVV10 points of a first look at a cluster (first steps chosen on PET-MAD-S v1.6.0, corrected to them), in the DFT code, 11 runs (78 atoms): 103 to 620 s each on 8 vCPUs (AMD EPYC, AMD EPYC 9755, Intel Xeon).", "r²SCAN+rVV10 points of a first look at a cluster (first steps chosen on PET-OMat-S v1.0.0, corrected to them), in the DFT code, 7 runs (78 atoms): 87 to 664 s each on 8 vCPUs (AMD EPYC, AMD EPYC 9755, Intel Xeon).", "r²SCAN+rVV10 points that relax a cluster (first steps chosen on PET-MAD-S v1.6.0, corrected to them), in the DFT code, 3 runs (78 atoms): 37 to 263 s each on 8 vCPUs (AMD EPYC 9755, Intel Xeon).", "r²SCAN+rVV10 points that relax a cluster (first steps chosen on PET-OMat-S v1.0.0, corrected to them), in the DFT code, 3 runs (78 atoms): 33 to 74 s each on 8 vCPUs (AMD EPYC 9755, Intel Xeon).", "r²SCAN+rVV10 points that relax a cluster, in the DFT code (78 atoms): 79 s on 8 vCPUs (Intel Xeon).", "r²SCAN+rVV10 points that relax a cluster, with the search for lower states (first steps chosen on PET-MAD-S v1.6.0, corrected to them), in the DFT code (78 atoms): 376 s on 16 vCPUs (AMD EPYC 9755).", "r²SCAN+rVV10 points that relax a cluster, with the search for lower states (first steps chosen on PET-OMat-S v1.0.0, corrected to them), in the DFT code, 2 runs (78 atoms): 300 to 764 s each on 16 vCPUs (Intel Xeon, Intel Xeon 6975P-C).", "r²SCAN+rVV10 points that relax a cluster, with the search for lower states, in the DFT code (78 atoms): 269 s on 16 vCPUs (AMD EPYC).", "PBEsol points that relax a cluster, with the search for lower states (first steps chosen on PET-MAD-S v1.6.0, corrected to them), in the DFT code (78 atoms): 353 s on 16 vCPUs (AMD EPYC 9755).", "rev-vdW-DF2 points that relax a cluster, with the search for lower states (first steps chosen on PET-MAD-S v1.6.0, corrected to them), in the DFT code (78 atoms): 172 s on 16 vCPUs (AMD EPYC).", "HSE06+D3(BJ) single point of a cluster on its slab, with the search for lower states, in the DFT code, 2 runs (78 atoms): 1,260 to 2,193 s each on 32 vCPUs (AMD EPYC, AMD EPYC 9755).", "r²SCAN+rVV10 single points of a cluster lifted off its slab, with the search for lower states, in the DFT code, 2 runs (6 atoms): 408 to 999 s each on 8 vCPUs (AMD EPYC 9755, Intel Xeon).", "PBEsol points that relax a cluster, with the search for lower states, in the DFT code (78 atoms): 543 s on 16 vCPUs (Intel Xeon).", "rev-vdW-DF2 points that relax a cluster, with the search for lower states, in the DFT code (78 atoms): 275 s on 16 vCPUs (Intel Xeon 6975P-C)."]}